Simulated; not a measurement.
{"series": "Wet etching of Si–OH at a bridgehead of the cage Si(OSiH₂O)₃SiH, with 3 further water molecules", "what_changes": "the etchant", "about": "These values are gathered from the members' own records, and the series may have further members that aren't given here. A pair of members is compared in the methods that have both. The methods disagree on it if two put it in opposite orders, each by more than any stated margin, and it's otherwise too close to tell if one is within that margin. Signs are counted likewise. A percentage is null where the mean size is within the margin. Agreement between methods doesn't show that they're right.", "quantities": [{"quantity": "the free-energy barrier at 25 °C, in kJ/mol, as the largest rise from the separate reactants, their complex or an intermediate", "methods_and_checks": ["Each cluster is a free molecule, whose name gives the bond that breaks after a dash, or as atoms 1 and 2 of its SMILES, and one step's rate isn't a film's etch rate. The functionals' values are def2-TZVPD single points by PySCF 2.15.1, in SMD water unless another continuum is named, on B3LYP-D4's structures, which a learned potential proposed, and with B3LYP-D4's vibrations. Any CCSD(T) is Psi4 1.11's DLPNO, with MP2's correction to the basis limit and ωB97M-V's solvation. The separate reactants are the cluster alone, and the etchant with its waters, each at 1 mol/L but for water, which is pure. Every method's barrier is along the path whose top is the lowest found by ωB97M-V, though it may start from a minimum beside that path, and every method's highest free energy is on that same path, which needn't be the lowest by the other methods. These calculations missed their check against measurements. ωB97M-V's barriers are 13 kJ/mol (17%) off on average for molecules in water, and order 49 of 53 clearly different pairs rightly, but its differences are about as far off as the measured ones are large. Against films' etch rates it's 27 kJ/mol (30%) off for Si, Ge and their compounds, and 44 (54%) too low for metals' oxides. It orders only 24 of 35 clear pairs of films rightly, and wrongly makes nitride faster than silica in dilute HF, and Ge slower than Si in H₂O₂.", {"for": ["OH⁻", "H₃O⁺ (hydrolysis)", "water, helped by H₃PO₄"], "about": "Water's own path also runs in such a bath, so a barrier above water's doesn't mean that this etchant slows the step."}, {"for": ["H₃O⁺ (hydrolysis)"], "about": "H₃O⁺ has to stay beside the bond, and one of its own few waters attacks, so its barrier is probably higher than in a bath. "}], "members": [{"member": "water", "note": "Associative.", "ωB97M-V": 85.9, "PBE0-D3(BJ)": 81.5, "r²SCAN-D4": 74.3, "LC-ωPBE-D3(BJ)": 83.7, "ωB97M-V in C-PCM": 97.0}, {"member": "OH⁻", "note": "Associative.", "ωB97M-V": 69.5, "LC-ωPBE-D3(BJ)": 69.7}, {"member": "H₃O⁺ (hydrolysis)", "note": "Associative.", "PBE0-D3(BJ)": 85.1, "r²SCAN-D4": 80.0, "LC-ωPBE-D3(BJ)": 83.9, "ωB97M-V in C-PCM": 87.4}, {"member": "H₃PO₄", "note": "Associative.", "ωB97M-V": 63.2, "PBE0-D3(BJ)": 64.4, "r²SCAN-D4": 62.6, "LC-ωPBE-D3(BJ)": 62.6, "ωB97M-V in C-PCM": 64.7}, {"member": "water, helped by H₃PO₄", "note": "Associative.", "ωB97M-V": 79.4, "PBE0-D3(BJ)": 73.0, "r²SCAN-D4": 65.2, "LC-ωPBE-D3(BJ)": 72.9, "ωB97M-V in C-PCM": 81.2}]}, {"quantity": "the path's highest free energy above the separate reactants at 25 °C, in kJ/mol", "methods_and_checks": ["Each cluster is a free molecule, whose name gives the bond that breaks after a dash, or as atoms 1 and 2 of its SMILES, and one step's rate isn't a film's etch rate. The functionals' values are def2-TZVPD single points by PySCF 2.15.1, in SMD water unless another continuum is named, on B3LYP-D4's structures, which a learned potential proposed, and with B3LYP-D4's vibrations. Any CCSD(T) is Psi4 1.11's DLPNO, with MP2's correction to the basis limit and ωB97M-V's solvation. The separate reactants are the cluster alone, and the etchant with its waters, each at 1 mol/L but for water, which is pure. Every method's barrier is along the path whose top is the lowest found by ωB97M-V, though it may start from a minimum beside that path, and every method's highest free energy is on that same path, which needn't be the lowest by the other methods. These calculations missed their check against measurements. ωB97M-V's barriers are 13 kJ/mol (17%) off on average for molecules in water, and order 49 of 53 clearly different pairs rightly, but its differences are about as far off as the measured ones are large. Against films' etch rates it's 27 kJ/mol (30%) off for Si, Ge and their compounds, and 44 (54%) too low for metals' oxides. It orders only 24 of 35 clear pairs of films rightly, and wrongly makes nitride faster than silica in dilute HF, and Ge slower than Si in H₂O₂.", {"for": ["OH⁻", "H₃O⁺ (hydrolysis)", "water, helped by H₃PO₄"], "about": "Water's own path also runs in such a bath, so a barrier above water's doesn't mean that this etchant slows the step."}, {"for": ["H₃O⁺ (hydrolysis)"], "about": "H₃O⁺ has to stay beside the bond, and one of its own few waters attacks, so its barrier is probably higher than in a bath. "}], "members": [{"member": "water", "ωB97M-V": 85.9, "PBE0-D3(BJ)": 81.5, "r²SCAN-D4": 74.3, "LC-ωPBE-D3(BJ)": 83.7, "ωB97M-V in C-PCM": 97.0}, {"member": "OH⁻", "PBE0-D3(BJ)": 56.3, "r²SCAN-D4": 46.5, "LC-ωPBE-D3(BJ)": 58.1, "ωB97M-V in C-PCM": 48.8}, {"member": "H₃O⁺ (hydrolysis)", "PBE0-D3(BJ)": 85.1, "r²SCAN-D4": 80.0, "LC-ωPBE-D3(BJ)": 83.9, "ωB97M-V in C-PCM": 87.4}, {"member": "H₃PO₄", "ωB97M-V": 63.2, "PBE0-D3(BJ)": 64.4, "r²SCAN-D4": 62.6, "LC-ωPBE-D3(BJ)": 62.6, "ωB97M-V in C-PCM": 64.7}, {"member": "water, helped by H₃PO₄", "ωB97M-V": 79.4, "PBE0-D3(BJ)": 73.0, "r²SCAN-D4": 65.2, "LC-ωPBE-D3(BJ)": 72.9, "ωB97M-V in C-PCM": 81.2}]}]}